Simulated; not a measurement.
{"formula": "SrSn4(PO4)6", "space_group": "R-3", "property": "effective masses", "method": {"name": "r²SCAN without spin–orbit coupling or phonons, as the bare bands' conductivity masses, averaged over each edge's carriers at 300 K", "program": "The DFT code and BoltzTraP2 26.3.1", "known_error": "We have no test on bands as narrow as its holes', whose masses depend strongly on the functional, and whose real carriers often hop as small polarons, while in our tests the electrons' masses of 12 semiconductors were 8% off HSE06's."}, "notes": ["A carrier's mass is the harmonic mean over directions.", "The distance to the next band is the least at one k-point, among the states within 0.1 eV of the edge.", "A density-of-states mass gives the effective density of states at 300 K, and can lie under the conductivity mass where a band isn't parabolic.", "Values are capped at 50 mₑ. A heavier mass is only rough, and the interpolation's noise can make it far too light.", "The remaining notes are on the crystal's structure and ground state.", "The gap in r²SCAN is typically 20 to 30% too narrow, by our tests."], "structure": {"cell": {"a": 8.338, "c": 23.307}, "sites": [["Sr", "3a", 0, 0, 0], ["Sn", "6c", 0, 0, 0.1481], ["Sn", "6c", 0, 0, 0.3493], ["P", "18f", 0.0011, 0.2901, 0.7488], ["O", "18f", 0.009, 0.8023, 0.194], ["O", "18f", 0.0349, 0.2001, 0.0889], ["O", "18f", 0.0846, 0.2255, 0.3994], ["O", "18f", 0.0895, 0.2326, 0.7007]], "relaxed_in": "r²SCAN", "starting_structure": "a guess, made by putting other elements into another crystal's structure, and relaxing or resizing it with learned potentials"}, "values": {"electron_mass_mₑ": 0.57, "electron_masses_by_direction_mₑ": {"in the ab plane": 0.59, "along c": 0.52}, "electron_density_of_states_mass_mₑ": 0.56, "effective_density_of_conduction_states_at_300_K_per_cm3": 1e+19, "conduction_bottom_at": "Γ", "distance_to_the_next_conduction_band_eV": 0.67, "hole_mass_mₑ": 29, "hole_masses_by_direction_mₑ": {"in the ab plane": 21, "along c": "over 50"}, "hole_density_of_states_mass_mₑ": 23, "effective_density_of_valence_states_at_300_K_per_cm3": 2.7e+21, "valence_top_at": "Γ", "distance_to_the_next_valence_band_eV": 0.0}, "ground_state": {"method": "r²SCAN", "program": "dft", "energy_above_hull_meV_per_atom": 0, "magnetic_order": "none"}, "notes_on_the_results": {"notes": ["Holes, whose edge lies at Γ: 21.1 mₑ in the ab plane and 110 along c, with a harmonic mean of 28.8. Their density-of-states mass, with all bands and valleys, is 22.8 mₑ. Two bands meet at the edge, to within 5 meV."]}, "run_times": {"this_property": ["r²SCAN single point with band energies, 5 runs (35 atoms, 25 k-points): from 12 s (bands at 23 k-points) to 75 s (bands at 320 k-points) on 16 vCPUs (AMD EPYC), summing to 3.3 min.", "r²SCAN single point with band energies (35 atoms, 25 k-points, bands at 1 k-point): 14 s on 4 vCPUs (AMD EPYC).", "BoltzTraP2, band interpolation and Boltzmann transport (35 atoms, 11 bands, 215 irreducible k-points): 6 s on 4 vCPUs (AMD EPYC).", "Together these used 54 vCPU-minutes."]}}